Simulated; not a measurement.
{"material": "amorphous As₃₂Se₆₈", "family": "chalcogenide glasses", "design": {"Ge": 0, "As": 32, "Sb": 0, "Si": 0, "Ga": 0, "chalcogens": {"Se": 100}}, "nominal_atomic_percent": {"As": 32, "Se": 68.0}, "method": "One small cell of this glass, which a learned potential quenched from the melt. r²SCAN-D3 in the DFT code relaxed the atoms without spin, in a cell whose volume the potential had set, and HSE06 was run on the result. A gap lies between a cell's highest filled and lowest empty levels at Γ. The gap without tail states leaves about four orbitals per hundred atoms out of each band. The formation energy is from the elements' crystals, with no correction. The quench is many orders of magnitude faster than any real melt's, and the glass has no hydrogen or pores, so a deposited film may be denser or lighter. This composition may crystallise or unmix when it is really melted. In tests r²SCAN-D3 lowered the potential's resting cells by 20 to 75 meV/atom, so the potential's structures are approximate.", "check_against_measurements": "None of these values has been checked against measurements.", "atoms_in_the_cell": {"As": 26, "Se": 55}, "shows_crystalline_order": false, "formation_energy_ev_per_atom": -0.013, "r2scan_gap_ev": 1.168, "r2scan_gap_without_tail_states_ev": 1.647, "hse06_gap_ev": 1.598, "hse06_gap_without_tail_states_ev": 2.17, "relaxation": {"converged": true, "steps": 31, "energy_change_ev": -3.298, "largest_force_left_ev_per_angstrom": 0.052}, "structure_from_the_learned_potential": {"cubic_cell_side_angstrom": 13.506, "positions_angstrom": {"As": [[4.918, 2.377, 3.001], [6.591, 12.503, 7.638], [7.122, 2.025, 11.019], [9.593, 3.382, 8.913], [0.597, 12.489, 1.726], [2.755, 6.501, 0.233], [12.61, 12.538, 7.5], [2.712, 2.073, 5.751], [6.777, 9.371, 8.866], [2.303, 11.305, 12.357], [0.345, 5.859, 11.288], [9.821, 7.196, 8.524], [10.874, 8.238, 3.224], [6.89, 2.81, 13.395], [9.275, 10.464, 1.311], [3.345, 8.957, 9.794], [10.394, 6.967, 12.155], [0.578, 9.648, 5.602], [6.73, 5.288, 9.138], [5.726, 6.654, 2.032], [1.233, 3.957, 8.36], [11.424, 0.704, 10.411], [3.586, 0.993, 11.274], [12.859, 3.572, 2.635], [1.922, 2.879, 0.285], [10.911, 0.874, 2.431]], "Se": [[13.006, 5.372, 4.689], [9.633, 0.961, 8.795], [5.46, 3.637, 10.352], [11.224, 4.044, 7.212], [2.4, 10.358, 4.14], [5.235, 9.442, 11.124], [7.706, 3.847, 7.476], [4.786, 6.121, 7.926], [11.65, 8.317, 7.313], [11.543, 5.304, 10.858], [0.991, 3.587, 10.736], [7.567, 0.86, 1.142], [12.125, 1.921, 4.218], [5.836, 9.033, 1.472], [10.042, 0.206, 12.406], [8.508, 5.663, 4.309], [5.224, 10.532, 7.422], [4.676, 3.348, 5.177], [10.924, 11.23, 6.314], [7.292, 1.884, 3.238], [8.225, 8.25, 7.075], [0.036, 7.164, 8.115], [11.89, 12.171, 2.605], [3.503, 6.499, 9.863], [11.976, 11.958, 9.76], [12.93, 2.503, 7.622], [9.685, 6.281, 2.387], [9.725, 8.62, 10.483], [3.251, 0.823, 0.183], [1.704, 3.051, 2.69], [4.144, 0.053, 3.286], [0.083, 12.106, 12.912], [3.787, 4.359, 13.398], [5.798, 0.03, 11.256], [7.723, 8.997, 0.103], [8.934, 9.685, 3.633], [6.439, 6.801, 4.343], [8.126, 11.356, 9.114], [3.86, 13.447, 5.606], [7.529, 12.179, 5.405], [1.087, 11.159, 7.431], [9.597, 11.482, 12.175], [0.034, 7.182, 3.402], [0.376, 5.878, 0.232], [12.194, 2.011, 0.73], [3.368, 6.675, 2.567], [9.654, 13.102, 5.589], [9.062, 3.814, 13.277], [1.579, 9.172, 11.433], [1.257, 10.154, 2.116], [8.293, 5.749, 12.195], [11.261, 9.115, 1.032], [1.775, 7.822, 6.671], [2.535, 12.525, 10.286], [2.891, 2.227, 8.14]]}}, "structure_relaxed_by_dft": {"cubic_cell_side_angstrom": 13.506, "positions_angstrom": {"As": [[5.272, 2.3, 3.087], [6.797, 12.526, 7.791], [7.189, 2.264, 11.195], [9.726, 3.279, 8.857], [1.262, 12.343, 1.836], [2.838, 6.32, 0.107], [12.569, 12.187, 7.475], [2.897, 1.989, 5.685], [6.894, 9.38, 9.02], [2.57, 11.246, 12.265], [0.507, 5.881, 11.109], [9.874, 6.959, 8.463], [10.219, 7.889, 3.695], [7.168, 3.099, 0.04], [8.462, 10.923, 2.215], [3.577, 8.862, 9.655], [10.583, 7.326, 12.095], [0.881, 9.671, 5.517], [6.954, 5.317, 9.058], [5.116, 7.39, 2.027], [1.192, 4.003, 8.139], [11.728, 0.626, 10.233], [3.616, 1.117, 11.239], [12.534, 3.711, 2.326], [1.822, 2.683, 0.177], [11.129, 0.249, 2.271]], "Se": [[12.866, 5.262, 4.175], [9.853, 0.861, 8.76], [5.703, 4.123, 10.805], [11.092, 3.847, 6.909], [2.946, 10.029, 4.346], [5.419, 9.432, 11.049], [7.649, 3.456, 7.644], [4.978, 6.158, 7.877], [11.643, 7.814, 7.03], [11.668, 5.514, 10.894], [0.837, 3.568, 10.482], [7.922, 1.163, 1.255], [11.267, 2.215, 3.688], [4.969, 9.725, 1.376], [10.322, 0.234, 12.39], [7.303, 5.574, 3.988], [5.387, 10.664, 7.501], [4.854, 3.342, 5.184], [11.002, 10.709, 6.345], [7.68, 2.152, 3.37], [8.346, 7.725, 6.94], [0.185, 7.402, 8.202], [12.785, 12.233, 3.181], [3.503, 6.39, 9.699], [12.117, 11.838, 9.85], [13.006, 2.538, 7.178], [8.956, 6.225, 2.475], [9.858, 8.71, 10.271], [3.356, 0.775, 0.124], [1.172, 2.508, 2.49], [4.397, 0.023, 3.466], [0.376, 11.415, 13.273], [3.756, 4.086, 0.142], [5.83, 0.261, 10.952], [7.214, 9.516, 0.702], [7.531, 10.253, 4.392], [5.916, 7.462, 4.295], [8.24, 11.411, 9.279], [4.014, 13.374, 5.768], [7.885, 12.457, 5.228], [1.152, 10.989, 7.503], [10.129, 11.538, 12.762], [12.507, 7.279, 3.066], [0.501, 5.8, 13.504], [12.156, 1.162, 0.29], [2.835, 6.77, 2.468], [10.203, 12.755, 5.257], [9.348, 4.003, 13.001], [1.776, 9.221, 11.237], [1.842, 10.02, 2.254], [8.529, 6.068, 12.124], [10.441, 9.554, 1.955], [1.674, 7.557, 6.404], [2.394, 12.748, 10.359], [2.87, 2.253, 8.06]]}}, "run_times": ["a learned potential's quench at 0.5 K/ps in LAMMPS, 4 melts to a run, 4 runs (400 atoms): 6,256 to 6,819 s each on 4 vCPUs (AMD EPYC).", "a learned potential's quench of 6 small cells in LAMMPS (81 atoms): 278 s on 4 vCPUs (AMD EPYC).", "r²SCAN-D3 relaxation, 6 runs (81 to 82 atoms): 177 to 1,015 s each on 16 vCPUs (AMD EPYC, Intel Xeon).", "r²SCAN-D3 single point, 6 runs (81 to 82 atoms): 8 to 16 s each on 16 vCPUs (AMD EPYC).", "HSE06 single point, 6 runs (81 to 82 atoms): 34 to 74 s each on 16 vCPUs (AMD EPYC, Intel Xeon)."]}